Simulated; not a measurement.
{"formula": "BaLaFe2O6", "space_group": "P4/mmm", "property": "magnetic ground state among collinear orders", "method": {"name": "r²SCAN", "program": "dft", "known_error": "On oxides and halides that come out as metals without a U in our tests, it told rightly whether a magnet has a net moment or is an antiferromagnet in 25 of 44, and gave moments to 32 of 38 that have no magnetic order. Its competing phases and elements may have used any of our builds. Put on one zero, their energies agreed within 0.13 meV per atom in nine of ten, but about one magnetic run in fifty ended in another state."}, "notes": ["The moments are spins alone, and a site's is that within a sphere whose radius is about 0.4 of its atom's shortest bond.", "A label such as O2 counts that element's sites, in the structure's order.", "Plain r²SCAN's moments in the antiferromagnetic metals that we tested were about right where the measured ones are large, but 1 to 2 μB too high where those are about 2 μB or less. Plain r²SCAN also gives moments, small or large, to many metals that have no magnetic order.", "Without a U, r²SCAN can turn an insulating oxide or halide with moments into a metal."], "caution": "Some of these results are doubtful; see the notes after them.", "structure": {"cell": {"a": 3.939, "c": 7.775}, "sites": [["Ba", "1a", 0, 0, 0], ["La", "1b", 0, 0, 0.5], ["Fe", "2h", 0.5, 0.5, 0.2506], ["O", "1c", 0.5, 0.5, 0], ["O", "1d", 0.5, 0.5, 0.5], ["O", "4i", 0, 0.5, 0.2688]], "relaxed_in": "r²SCAN", "starting_structure": "a guess, made by putting other elements into another crystal's structure, and relaxing or resizing it with learned potentials"}, "values": {"magnetic_order": "antiferromagnetic", "kind_of_order_is_decided_in_this_method": true, "net_moment_μB_per_formula_unit": 0.0, "site_moments_μB": {"Fe": [3.47, -3.47], "O2": [0.08, -0.08], "O3": [0.13, -0.13, 0.0]}, "list_of_orders": [{"order": "spins opposed in none of the Fe–Fe pairs at 3.86 Å and 1/5 at 3.93 Å", "energy_meV_per_magnetic_atom": -31}, {"order": "the ground state's order (spins opposed in none of the Fe–Fe pairs at 3.86 Å and 3/5 at 3.93 Å)", "energy_meV_per_magnetic_atom": -19.7}, {"order": "spins opposed in none of the Fe–Fe pairs at 3.86 Å and 4/5 at 3.93 Å", "energy_meV_per_magnetic_atom": -16.7}, {"order": "spins opposed in none of the Fe–Fe pairs at 3.86 Å and all at 3.93 Å", "energy_meV_per_magnetic_atom": -12.3}, {"order": "parallel spins", "energy_meV_per_magnetic_atom": 0}, {"order": "spins opposed in all of the Fe–Fe pairs at 3.86 Å and all at 3.93 Å", "energy_meV_per_magnetic_atom": 92}]}, "ground_state": {"method": "r²SCAN", "program": "dft", "energy_above_hull_meV_per_atom": 12}, "notes_on_the_results": {"notes": ["By their coarse meshes of k-points, the list's energies can be several meV off.", "Spins are parallel out to 3.88 Å, and opposed in all of the Fe–Fe pairs at 3.90 Å and in half at 3.94 Å. The spins form (101) layers 1.8 Å apart, two up and two down. The pairs that O bridges at over 140° are Fe–O–Fe at 3.88 Å (180°), all parallel; Fe–O–Fe at 3.90 Å (180°), all opposed; and Fe–O–Fe at 3.94 Å (172°), half opposed.", "This is the lowest state found from 13 collinear starts. The list's distances and energies, per Fe, are from rougher runs with fewer k-points, on the structure relaxed from parallel spins. With the two compared states relaxed and with the full k-points, this state lies 34 meV per Fe below parallel spins. The order that is lowest in the list ends 3.3 meV per Fe above this one. The list leaves out further states, from −2.1 up.", "In its magnetic order, a distortion strains the crystal by up to 1.4% and shifts atoms by up to 0.02 Å, which is averaged out in the structure that is given. Before that averaging, Fe has 6 O (1 at 1.94, 3 at 1.95 and 2 at 2.00 Å)."]}}